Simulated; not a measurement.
{"series": "On Ni(111) with an adatom, one Ni atom takes 2 Cl and then 2 of a neutral base", "what_changes": "the ligand", "about": "These values are gathered from the members' own records, and the series may have further members that aren't given here. A pair of members is compared in the methods that have both. The methods disagree on it if two put it in opposite orders, each by more than any stated margin, and it's otherwise too close to tell if one is within that margin. Signs are counted likewise. A percentage is null where the mean size is within the margin. Agreement between methods doesn't show that they're right.", "quantities": [{"quantity": "the energy of the whole removal from this site, in eV", "methods_and_checks": ["A model of a step in thermal atomic layer etching. Materials and reagents are varied systematically, so this pair needn't be a known or workable etch. Each value is the energy of its equation's right side less the left, so a large positive one is a very unfavourable step. What isn't in square brackets is a gas. Each gas is the one written molecule, though some would condense or form dimers, as those of Al and Ga do strongly. Plane-wave PAW DFT, with no zero-point terms. Learned potentials proposed the structures, r²SCAN+rVV10 converged them, and any other method is a single point on those. RPBE has no dispersion term, so can put a state that dispersion binds, as it does a large adsorbed molecule, far too high. This sort of step hasn't been checked against measurements on surfaces."], "members": [{"member": "CO", "note": "[surface] + 2 HCl + 2 CO → [flat surface] + NiCl₂(CO)₂ + H₂. No carbonyl was checked against measurements, and these methods may all bind CO far too strongly. The hybrids bind two CO to gaseous CoCl₂, NiCl₂ and CuCl 24 to 59% more weakly than r²SCAN+rVV10 does.", "r²SCAN+rVV10": -2.25, "rev-vdW-DF2": -2.01, "RPBE": -1.73}, {"member": "NH₃", "note": "[surface] + 2 HCl + 2 NH₃ → [flat surface] + NiCl₂(NH₃)₂ + H₂. In r²SCAN+rVV10 another spin of NiCl₂(NH₃)₂ lies within 0.3 eV, which the other methods didn't calculate and may prefer.", "r²SCAN+rVV10": -2.7, "rev-vdW-DF2": -2.32, "RPBE": -1.91}, {"member": "N₂H₄", "note": "[surface] + 2 HCl + 2 N₂H₄ → [flat surface] + NiCl₂(N₂H₄)₂ + H₂. In r²SCAN+rVV10 another spin of NiCl₂(N₂H₄)₂ lies within 0.3 eV, which the other methods didn't calculate and may prefer.", "r²SCAN+rVV10": -3.12, "rev-vdW-DF2": -2.71, "RPBE": -2.14}, {"member": "PMe₃", "note": "[surface] + 2 HCl + 2 PMe₃ → [flat surface] + NiCl₂(PMe₃)₂ + H₂. In r²SCAN+rVV10 another spin of NiCl₂(PMe₃)₂ lies within 0.3 eV, which the other methods didn't calculate and may prefer.", "r²SCAN+rVV10": -3.6, "rev-vdW-DF2": -3.18, "RPBE": -2.49}, {"member": "py", "note": "[surface] + 2 HCl + 2 pyridine → [flat surface] + NiCl₂(py)₂ + H₂. In r²SCAN+rVV10 another spin of NiCl₂(py)₂ lies within 0.3 eV, which the other methods didn't calculate and may prefer. Its own record lists a doubt.", "r²SCAN+rVV10": -2.94, "rev-vdW-DF2": -1.91, "RPBE": -1.54}], "agreement": {"margin": 0.03, "rev-vdW-DF2 against r²SCAN+rVV10": {"on_each_member's_sign": {"agree": 5, "disagree": 0}, "on_each_pair's_order": {"agree": 8, "disagree": 2}, "mean_difference": 0.496, "mean_absolute_difference_as_percent_of_the_mean_size": 17.0, "mean_absolute_difference_in_changes_between_members_as_percent_of_their_mean_size": 51.9}, "RPBE against r²SCAN+rVV10": {"on_each_member's_sign": {"agree": 5, "disagree": 0}, "on_each_pair's_order": {"agree": 8, "disagree": 2}, "mean_difference": 0.96, "mean_absolute_difference_as_percent_of_the_mean_size": 32.9, "mean_absolute_difference_in_changes_between_members_as_percent_of_their_mean_size": 66.7}}}, {"quantity": "the energy of the whole removal from the bulk crystal, in eV", "methods_and_checks": ["A model of a step in thermal atomic layer etching. Materials and reagents are varied systematically, so this pair needn't be a known or workable etch. Each value is the energy of its equation's right side less the left, so a large positive one is a very unfavourable step. What isn't in square brackets is a gas. Each gas is the one written molecule, though some would condense or form dimers, as those of Al and Ga do strongly. Plane-wave PAW DFT, with no zero-point terms. Learned potentials proposed the structures, r²SCAN+rVV10 converged them, and any other method is a single point on those. RPBE has no dispersion term, so can put a state that dispersion binds, as it does a large adsorbed molecule, far too high. This sort of step hasn't been checked against measurements on surfaces."], "members": [{"member": "CO", "note": "[Ni's share of the crystal] + 2 HCl + 2 CO → NiCl₂(CO)₂ + H₂. No carbonyl was checked against measurements, and these methods may all bind CO far too strongly. The hybrids bind two CO to gaseous CoCl₂, NiCl₂ and CuCl 24 to 59% more weakly than r²SCAN+rVV10 does.", "r²SCAN+rVV10": -0.95, "rev-vdW-DF2": -0.87, "RPBE": -0.73}, {"member": "NH₃", "note": "[Ni's share of the crystal] + 2 HCl + 2 NH₃ → NiCl₂(NH₃)₂ + H₂. In r²SCAN+rVV10 another spin of NiCl₂(NH₃)₂ lies within 0.3 eV, which the other methods didn't calculate and may prefer.", "r²SCAN+rVV10": -1.39, "rev-vdW-DF2": -1.18, "RPBE": -0.92}, {"member": "N₂H₄", "note": "[Ni's share of the crystal] + 2 HCl + 2 N₂H₄ → NiCl₂(N₂H₄)₂ + H₂. In r²SCAN+rVV10 another spin of NiCl₂(N₂H₄)₂ lies within 0.3 eV, which the other methods didn't calculate and may prefer.", "r²SCAN+rVV10": -1.81, "rev-vdW-DF2": -1.57, "RPBE": -1.14}, {"member": "PMe₃", "note": "[Ni's share of the crystal] + 2 HCl + 2 PMe₃ → NiCl₂(PMe₃)₂ + H₂. In r²SCAN+rVV10 another spin of NiCl₂(PMe₃)₂ lies within 0.3 eV, which the other methods didn't calculate and may prefer.", "r²SCAN+rVV10": -2.29, "rev-vdW-DF2": -2.04, "RPBE": -1.49}, {"member": "py", "note": "[Ni's share of the crystal] + 2 HCl + 2 pyridine → NiCl₂(py)₂ + H₂. In r²SCAN+rVV10 another spin of NiCl₂(py)₂ lies within 0.3 eV, which the other methods didn't calculate and may prefer. Its own record lists a doubt.", "r²SCAN+rVV10": -1.64, "rev-vdW-DF2": -0.77, "RPBE": -0.54}], "agreement": {"margin": 0.03, "rev-vdW-DF2 against r²SCAN+rVV10": {"on_each_member's_sign": {"agree": 5, "disagree": 0}, "on_each_pair's_order": {"agree": 8, "disagree": 2}, "mean_difference": 0.33, "mean_absolute_difference_as_percent_of_the_mean_size": 20.4, "mean_absolute_difference_in_changes_between_members_as_percent_of_their_mean_size": 52.3}, "RPBE against r²SCAN+rVV10": {"on_each_member's_sign": {"agree": 5, "disagree": 0}, "on_each_pair's_order": {"agree": 8, "disagree": 2}, "mean_difference": 0.652, "mean_absolute_difference_as_percent_of_the_mean_size": 40.3, "mean_absolute_difference_in_changes_between_members_as_percent_of_their_mean_size": 67.4}}}]}